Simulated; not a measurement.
{"subject": "a clean grain boundary", "material": "TaN (WC type)", "boundary": "(11-20) twin boundary", "method": "Plane-wave PAW DFT in our DFT code, at 0 K, without vibrations or spin–orbit coupling. The cell is a periodic bicrystal of 40 atoms, with two equivalent boundaries about 15 Å apart. r²SCAN relaxed its atoms (to 0.01 eV/Å, from a shaken start in place of the program's test for saddles) and its third vector, with the other two held at r²SCAN's bulk lattice. The boundary's energy is the bicrystal's excess over the perfect crystal, on the same k-points in the plane. The work of separation is the energy to part one boundary into two faces in the same repeat, so it has no plastic work and no larger reconstruction. The faces are as the cut leaves them, and may keep part of the boundary. r²SCAN relaxed the faces on a coarser mesh, and their energy is on the bicrystal's. The values in PBEsol and RPBE are single points on r²SCAN's structures, scaled evenly to each method's own bulk volume. The bicrystal's mesh has 224 k-points, a Gaussian smearing of 0.15 eV is extrapolated to none, and the smooth cutoff's middle is 510 eV in r²SCAN, 480 eV in PBEsol and 480 eV in RPBE. The search for lower electronic states was on for these energies.", "search": "Potentials only proposed the structures. 2,345 trials, many with annealing, varied the grains' slide and the boundary's number of atoms, in repeats of up to 3 coincidence cells, at the crystal's own composition. Most ran on the learned potential NEP89, and the learned potential PET-MAD ranked the best. The first two searches, which were independent, ended on the same energy. No other form came close on the potential, and r²SCAN relaxed this one. The cut is the weakest that the potential found among 20 flat and wavy ones, with the two weakest compared in r²SCAN.", "lab_check": "Our energies of conducting compounds' boundaries have no lab check, as we found no usable measurement.", "our_tests": "These are of samples from all our crystals. Of 62 boundaries searched again, about three times as long and from other seeds, 4 fell by 3 to 5% in energy and no other by over 1%. In 30, grains 1.7 times as thick changed the energy by 1.3% on average (at most 6.5%), and the excess volume by 0.03 Å (10% of its mean). Relaxing 13 again, with no symmetry and the program's own tolerances and test for saddles, left 12 within 0.5%, while one grain of the other transformed. On six, VASP's r²SCAN was within 3% of our DFT code's in the work of separation, and in the energy within 4%, or 0.003 J/m² for a twin of 0.02.", "doubts": ["Its work of separation is an upper bound, as a larger repeat or a further search may find a weaker cut."], "geometry": {"relation": "The upper grain is the lower one turned by 180° about the boundary's normal.", "disorientation_deg": 60, "lower_grain's_directions": {"x": "[1-100]", "y": "[000-1]"}, "r²SCAN_lattice_constants_A": [2.937, 2.937, 2.885], "in_series": ["twins by 180° on planes through [1-100], at 180° (twice the plane's angle to (0001))", "twins by 180° about the boundary's normal"]}, "boundary_energy_J_m2": {"r²SCAN": 0.938, "PBEsol": 0.917, "RPBE": 0.74}, "work_of_separation_J_m2": {"r²SCAN": 5.83, "PBEsol": 6.02, "RPBE": 4.91}, "agreement": "The methods agree on the sign of the boundary's energy, and span 21% of r²SCAN's value. The methods agree on the sign of the work of separation, and span 19% of r²SCAN's value.", "r²SCAN_plain_faces": {"about": "r²SCAN relaxed the perfect crystal's slab, 14 Å thick or more and in its smallest repeat, at the flat cut on this plane that the potential found weakest. Where the grains' planes differ, it's the mean of their two slabs. The work to those faces is the work of that cleaving less the boundary's energy.", "work_of_cleaving_the_perfect_crystal_J_m2": 6.77, "work_of_separation_to_those_faces_J_m2": 5.83}, "r²SCAN_form": {"about": "A bond joins unlike atoms within 2.78 Å, so any between like atoms go uncounted. An atom is disturbed if its nearest shells, of twelve or more atoms, lie, as a root mean square, over a tenth of the shortest bond from their places in either grain. A hole's radius is the distance from its middle to the nearest nucleus. Counts are for one boundary.", "excess_volume_A3_per_A2": 0.11, "repeat_in_coincidence_cells": 1, "repeat's_area_A2": 14.7, "the_boundary's_plane_is": "no mirror or glide plane", "disturbed_atoms_per_nm2": 54.5, "net_bonds_missing_per_nm2": 13.6, "bonds_cut_in_separation_per_nm2": 13.6, "shortest_distances_A": {"bicrystal": {"N–N": 2.56, "N–Ta": 2.09, "Ta–Ta": 2.88}, "bulk": {"N–N": 2.88, "N–Ta": 2.23, "Ta–Ta": 2.88}}, "roomiest_hole's_radius_A": {"bicrystal": 1.94, "bulk": 1.84}}, "r²SCAN_sites": {"about": "The 4 most disturbed of the boundary's unlike sites, and then the bulk's.", "columns": ["element", "height_over_the_boundary_A", "in_each_repeat", "bonds", "shortest_bond_A", "mean_bond_A", "voronoi_volume_A3", "bader_charge_e"], "rows": [["N", 1.03, 2, 5, 2.09, 2.12, 10.1, -1.63], ["Ta", 0.77, 2, 5, 2.1, 2.18, 12.4, 1.47], ["N", 2.24, 2, 6, 2.24, 2.24, 10.9, -1.68], ["Ta", 2.24, 2, 6, 2.09, 2.19, 10.6, 1.84], ["Ta", "bulk", null, 6, 2.23, 2.23, 10.8, 1.66], ["N", "bulk", null, 6, 2.23, 2.23, 10.8, -1.66]]}, "r²SCAN_structure": {"about": "The relaxed bicrystal, in Cartesian Å. One boundary lies at z = 14.80, and the other at about 0.", "cell": [[5.086, 0.0, 0.0], [0.0, 2.885, 0.0], [0.0, 0.0, 29.591]], "atoms": ["Ta 2.61 2.16 0.77", "N 1.02 0.72 1.03", "Ta 0.10 2.16 2.24", "N 3.48 0.72 2.24", "Ta 2.63 2.16 3.74", "N 0.94 0.72 3.75", "Ta 0.09 2.16 5.20", "N 3.48 0.72 5.20", "Ta 2.63 2.16 6.66", "N 0.93 0.72 6.67", "N 3.48 0.72 8.13", "Ta 0.09 2.16 8.13", "N 0.94 0.72 9.60", "Ta 2.63 2.16 9.60", "N 3.48 0.72 11.05", "Ta 0.09 2.16 11.06", "N 0.93 0.72 12.55", "Ta 2.65 2.16 12.56", "N 3.56 0.72 13.77", "Ta 0.07 2.16 14.03", "Ta 2.48 0.72 15.57", "N 4.07 2.16 15.82", "Ta 4.98 0.72 17.03", "N 1.61 2.16 17.04", "Ta 2.45 0.72 18.53", "N 4.15 2.16 18.54", "Ta 5.00 0.72 19.99", "N 1.61 2.16 19.99", "Ta 2.46 0.72 21.46", "N 4.15 2.16 21.46", "N 1.61 2.16 22.93", "Ta 5.00 0.72 22.93", "N 4.15 2.16 24.39", "Ta 2.46 0.72 24.40", "N 1.61 2.16 25.85", "Ta 5.00 0.72 25.86", "N 4.15 2.16 27.35", "Ta 2.44 0.72 27.36", "N 1.53 2.16 28.57", "Ta 5.02 0.72 28.82"]}, "notes_on_the_results": {"doubts": ["In r²SCAN, PBEsol and RPBE the cleaved cell is spin-polarised."]}, "run_times": ["search for the boundary's low forms, on the learned potential NEP89 (in LAMMPS) and the learned potential PET-MAD, 2 runs: 647 to 774 s each on 16 vCPUs (AMD EPYC, Intel Xeon).", "r²SCAN relaxation of the bulk, in our DFT code (2 atoms): 33 s on 16 vCPUs (AMD EPYC).", "r²SCAN relaxation of one form of the boundary, with single points of it and of the perfect crystal, in our DFT code (40 atoms): 243 s on 16 vCPUs (Intel Xeon).", "r²SCAN single points of the bicrystal and the perfect crystal, in our DFT code (40 atoms): 516 s on 16 vCPUs (Intel Xeon).", "search for the weakest cut, on the learned potential PET-MAD (40 atoms): 50 s on 16 vCPUs (AMD EPYC).", "r²SCAN relaxation and single point of the cleaved cell, in our DFT code, 2 runs (40 atoms): 2,063 to 2,564 s each on 16 vCPUs (Intel Xeon).", "PBEsol relaxation of the bulk, in our DFT code (2 atoms): 27 s on 16 vCPUs (AMD EPYC).", "PBEsol single points of the bicrystal and the perfect crystal, in our DFT code (40 atoms): 149 s on 16 vCPUs (AMD EPYC).", "PBEsol single point of the cleaved cell, in our DFT code (40 atoms): 480 s on 16 vCPUs (Intel Xeon).", "RPBE relaxation of the bulk, in our DFT code (2 atoms): 26 s on 16 vCPUs (AMD EPYC).", "RPBE single points of the bicrystal and the perfect crystal, in our DFT code (40 atoms): 140 s on 16 vCPUs (AMD EPYC).", "RPBE single point of the cleaved cell, in our DFT code (40 atoms): 440 s on 16 vCPUs (AMD EPYC).", "search for the perfect crystal's weakest flat cut, on the learned potential PET-MAD (20 atoms): 18 s on 8 vCPUs (AMD EPYC).", "r²SCAN relaxation and single point of the cleaved cell, in our DFT code (20 atoms): 1,096 s on 8 vCPUs (AMD EPYC 9755)."]}